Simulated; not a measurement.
{"series": "Adsorption of the methylaluminium chlorides on Si(100)-(2×1), with one H on each dimer atom", "what_changes": "the number of Cl", "about": "These values are gathered from the members' own records, and the series may have further members that aren't given here. A pair of members is compared in the methods that have both. The methods disagree on it if two put it in opposite orders, each by more than any stated margin, and it's otherwise too close to tell if one is within that margin. Signs are counted likewise. A percentage is null where the mean size is within the margin. Agreement between methods doesn't show that they're right.", "quantities": [{"quantity": "adsorption energy, in eV", "methods_and_checks": ["Plane-wave PAW DFT, with one adsorbate in a periodic slab's cell. A learned potential proposed the poses, r²SCAN+rVV10 relaxed the best, and the other functionals took its lowest structure, which they relaxed again on metals and left as it was elsewhere, so another form may be lower in them. Each value is for the lowest structure found in which the adsorbate stays whole, counted from the clean slab and the free adsorbate, and is negative for binding. A member that reacted in every start, or in effect in its lowest structure, is missing. Reactions weren't searched for and no barrier was calculated, so a member with no remark on a lower product may be only metastable too. Members can also differ in their cell, as each one's coverage shows, and unlike surfaces in their slab's thickness and in how fully they're ended."], "members": [{"member": "AlMe3", "note": "0.8 per nm²; Al partly bonded to the surface's H at 2.00 Å; counted from the monomer, though its vapour can be largely dimers; its class is unchecked against measurements", "r²SCAN+rVV10": -0.51, "rev-vdW-DF2": -0.49, "RPBE-D3": -0.44, "HSE06-D3": -0.64, "ωB97M-V": -0.58}, {"member": "AlMe2Cl", "note": "0.8 per nm²; Al partly bonded to the surface's H at 1.91 Å; counted from the monomer, though its vapour can be largely dimers; its class is unchecked against measurements", "r²SCAN+rVV10": -0.59, "rev-vdW-DF2": -0.55, "RPBE-D3": -0.5, "HSE06-D3": -0.74, "ωB97M-V": -0.66}, {"member": "AlMeCl2", "note": "0.8 per nm²; Al partly bonded to the surface's H at 1.84 Å; counted from the monomer, though its vapour can be largely dimers; its class is unchecked against measurements", "r²SCAN+rVV10": -0.67, "rev-vdW-DF2": -0.63, "RPBE-D3": -0.58, "HSE06-D3": -0.84, "ωB97M-V": -0.74}, {"member": "AlCl3", "note": "0.8 per nm²; Al bonded to the surface's H at 1.80 Å; counted from the monomer, though its vapour can be largely dimers; its class is unchecked against measurements", "r²SCAN+rVV10": -0.74, "rev-vdW-DF2": -0.69, "RPBE-D3": -0.66, "HSE06-D3": -0.93, "ωB97M-V": -0.81}], "agreement": {"margin": 0.05, "all methods": {"on_each_member's_sign": {"agree": 4, "disagree": 0}, "on_each_pair's_order": {"agree": 6, "disagree": 0}}, "rev-vdW-DF2 against r²SCAN+rVV10": {"on_each_member's_sign": {"agree": 4, "disagree": 0}, "on_each_pair's_order": {"agree": 6, "disagree": 0}, "mean_difference": 0.0375, "mean_absolute_difference_as_percent_of_the_mean_size": 6.0, "mean_absolute_difference_in_changes_between_members_as_percent_of_their_mean_size": 11.7}, "RPBE-D3 against r²SCAN+rVV10": {"on_each_member's_sign": {"agree": 4, "disagree": 0}, "on_each_pair's_order": {"agree": 6, "disagree": 0}, "mean_difference": 0.0825, "mean_absolute_difference_as_percent_of_the_mean_size": 13.1, "mean_absolute_difference_in_changes_between_members_as_percent_of_their_mean_size": 9.1}, "HSE06-D3 against r²SCAN+rVV10": {"on_each_member's_sign": {"agree": 4, "disagree": 0}, "on_each_pair's_order": {"agree": 6, "disagree": 0}, "mean_difference": -0.16, "mean_absolute_difference_as_percent_of_the_mean_size": 25.5, "mean_absolute_difference_in_changes_between_members_as_percent_of_their_mean_size": 26.0}, "ωB97M-V against r²SCAN+rVV10": {"on_each_member's_sign": {"agree": 4, "disagree": 0}, "on_each_pair's_order": {"agree": 6, "disagree": 0}, "mean_difference": -0.07, "mean_absolute_difference_as_percent_of_the_mean_size": 11.2, "mean_absolute_difference_in_changes_between_members_as_percent_of_their_mean_size": 0.0}}}]}